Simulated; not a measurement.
{"material": "Cmc2₁ Si₂N₂O(110) on P-3m1 TiS₂(0001)", "family": "junctions of semiconductors and insulators", "design": {"substrate": "TiS2", "film": "Si2N2O", "fit": 1}, "method": "One abrupt interface between two stoichiometric slabs in vacuum, at 0 K, with the film strained to the substrate. Indices are on the axes of each space group's standard setting. Each crystal was relaxed beforehand in r²SCAN+rVV10 in VASP. The learned potential PET-MAD ranked its faces and endings, and with D3 chose the arrangement, and but for magnetic metals and some other magnets set the film's thinning and inner displacements and each slab's far face, which DFT holds as they are. r²SCAN+rVV10 in our DFT code (PAW, 480 eV, dipole correction) relaxed up to 6 Å on each side of the interface, and the same atoms of each slab alone, for up to three pairs of endings. The values are those of the pair with the highest work of separation less the cost of its two cuts, which is the potential's less what the bare slabs gain in DFT. Band edges are those of the unstrained bulk crystals in HSE06, plus any spin–orbit shift from r²SCAN in VASP, lined up by the atoms' potentials in each slab's middle, and followed to the interface along any field there.", "check_against_measurements": {"summary": "The valence offsets were compared with published measurements on 103 pairs, whatever face was measured, and the conduction offsets on 40, many of them derived from measured gaps. They were 0.91 and 0.93 eV off (root mean square). Half of the valence offsets were within 0.38 eV, but 19 missed by over 1 eV, and the worst by 3.9 eV. Sorted afterwards, those with a face that is said to be made neutral by a partly filled plane, or with a warning of a field, did no better than predicting no change, and those with a gap of over 6 eV were about 1.2 eV off. The work and the dipole are unchecked. About a fifth of the library was added after this comparison: most of its magnets, ordered alloys and semimetals, every crystal of over 24 atoms, and those with Pr, Nd or a noble gas.", "properties": {"valence offset": {"bar": "missed, with a mean error in a change of 0.92 eV, against a bar of 0.35 and 1.76 for predicting no change", "least_change_taken_as_resolved": "0.95 eV"}, "conduction offset": {"bar": "missed, with a mean error in a change of 0.70 eV, against a bar of 0.35 and 1.42 for predicting no change", "least_change_taken_as_resolved": "0.95 eV"}}}, "warnings": ["Nothing tests how far the two crystals would react in time, or whether this interface could be grown. Other faces, endings or oxygen contents can give very different values."], "caution": "Some of these results are doubtful; see the notes after them.", "substrate": {"formula": "TiS2", "space_group": "P-3m1", "lattice_lengths_A": [3.412, 3.412, 5.724], "face": "(0001)", "cells_in_the_ending": 1, "outer_planes_before_relaxing": "S, Ti at 1.4 Å, S at 2.8 Å", "on_the_relaxed_bare_face": "each element's outermost atom lies at a depth of 0.0 Å for S and 1.4 Å for Ti", "hse06_gap_eV": 0.61, "r2scan_rvv10_gap_without_spin_orbit_coupling_eV": 0.12, "spin_orbit_coupling_included": false, "bare_ionisation_energy_eV": 6.28, "bare_electron_affinity_eV": 5.67}, "film": {"formula": "Si2N2O", "space_group": "Cmc2_1", "lattice_lengths_A": [8.874, 5.489, 4.849], "face": "(110)", "cells_in_the_ending": 1, "outer_planes_before_relaxing": "SiN, O at 0.6 Å, N at 1.2 Å, Si₂ at 1.6 Å", "on_the_relaxed_bare_face": "each element's outermost atom lies at a depth of 0.0 Å for N, 0.4 Å for Si and 0.6 Å for O", "note": "The lattice lengths are the unstrained crystal's, and the bare levels the strained film's.", "hse06_gap_eV": 6.65, "r2scan_rvv10_gap_without_spin_orbit_coupling_eV": 5.54, "spin_orbit_coupling_included": false, "bare_ionisation_energy_eV": 7.84, "bare_electron_affinity_eV": 1.19}, "fit": "4 cells of Si₂N₂O(110) on 10 of TiS₂(0001), with [1-1-2] along [11-20], in 100.8 Å² and 280 atoms; the film is strained by +4.7% and −4.9% in the plane and −0.4% along its normal", "values": {"valence_offset_eV": -1.48, "conduction_offset_eV": 4.56, "work_of_separation_J_per_m2": 0.45, "shortest_distance_across_A": 1.72, "interface_dipole_eV": 0.08, "alignment": "straddling (type I), with the lower conduction edge in TiS₂ and the higher valence edge in TiS₂"}, "standard_errors": {}, "definitions": {"valence_offset_eV": "The film's valence edge less the substrate's.", "conduction_offset_eV": "The film's conduction edge less the substrate's.", "work_of_separation_J_per_m2": "The energy to part the interface into two relaxed slabs, with the film still strained.", "shortest_distance_across_A": "The shortest distance between an atom of the substrate and one of the film.", "interface_dipole_eV": "How far joining raises the film's levels against the substrate's, from where a common vacuum level puts them."}, "search": ["the learned potential PET-MAD, with D3's dispersion, relaxed 32 placings, and has a work of separation of 0.62 J/m² for this one", "TiS₂ ends, before relaxing and in one cell of its face, in S, Ti at 1.4 Å, S at 2.8 Å", "Si₂N₂O ends, before relaxing and in one cell of its face, in SiN, O at 0.6 Å, N at 1.2 Å, Si₂ at 1.6 Å"], "other_endings": [], "bonding": "shortest distance across 1.72 Å (N–S, the film's atom first); contacts within 1.17 times their covalent radii and 0.7 Å of both atoms' shortest: N–S 1.0 per nm² at 1.72 Å, Si–S 4.0 per nm² at 2.25–2.42 Å", "structure": {"cell_A": [[-6.824, 0.0, 0.0], [-1.706, -14.775, 0.0], [0.0, 0.0, 53.76]], "symbols": "S Ti S S Ti S S Ti S S Ti S S Ti S S Ti S S Ti S S Ti S S Ti S S Ti S S Ti S S Ti S S Ti S S Ti S S Ti S S Ti S S Ti S S Ti S S Ti S S Ti S S Ti S S Ti S S Ti S S Ti S S Ti S S Ti S S Ti S S Ti S S Ti S S Ti S S Ti S S Ti S S Ti S S Ti S S Ti S S Ti S S Ti S S Ti S S Ti S S Ti S N Si O N Si Si N O Si N N Si O N Si Si N O Si N N Si O N Si Si N O Si N N Si O N Si Si N O Si N N Si O N Si Si N O Si N N Si O N Si Si N O Si N N Si O N Si Si N O Si N N Si O N Si Si N O Si N N Si O N Si Si N O Si N N Si O N Si Si N O Si N N Si O N Si Si N O Si N N Si O N Si Si N O Si N N Si O N Si Si N O Si N N Si O N Si Si N O Si N N Si O N Si Si N O Si N N Si O N Si Si N O Si N", "substrate_atoms": 120, "positions_from_the_learned_potential_A": [[-5.12, -10.84, 7.37], [-6.83, -11.83, 8.78], [-6.83, -9.85, 10.19], [-5.12, -10.84, 13.1], [-6.82, -11.82, 14.5], [-6.82, -9.85, 15.91], [-5.12, -10.84, 18.82], [-6.82, -11.82, 20.23], [-6.82, -9.85, 21.63], [-5.1, -10.83, 24.43], [-6.79, -11.77, 25.84], [-6.8, -9.82, 27.27], [-1.71, -10.84, 7.37], [-3.42, -11.83, 8.78], [-3.41, -9.85, 10.19], [-1.71, -10.84, 13.1], [-3.41, -11.82, 14.5], [-3.41, -9.85, 15.91], [-1.71, -10.84, 18.82], [-3.41, -11.82, 20.23], [-3.41, -9.85, 21.63], [-1.71, -10.8, 24.48], [-3.42, -11.79, 25.82], [-3.46, -9.88, 27.42], [-3.41, -7.89, 7.37], [-5.12, -8.88, 8.78], [-5.12, -6.9, 10.19], [-3.41, -7.88, 13.1], [-5.12, -8.87, 14.5], [-5.12, -6.9, 15.91], [-3.41, -7.88, 18.82], [-5.12, -8.87, 20.23], [-5.12, -6.9, 21.63], [-3.41, -7.91, 24.5], [-5.18, -8.91, 25.82], [-5.06, -7.01, 27.27], [-5.12, -4.93, 7.37], [-6.83, -5.92, 8.78], [-6.83, -3.94, 10.19], [-5.12, -4.93, 13.1], [-6.82, -5.91, 14.5], [-6.82, -3.94, 15.91], [-5.12, -4.93, 18.82], [-6.82, -5.91, 20.23], [-6.82, -3.94, 21.63], [-5.19, -4.92, 24.59], [-6.95, -5.94, 25.92], [-7.02, -4.03, 27.46], [-6.83, -7.89, 7.37], [-1.71, -8.88, 8.78], [-1.71, -6.9, 10.19], [-6.82, -7.88, 13.1], [-1.71, -8.87, 14.5], [-1.71, -6.9, 15.91], [-6.82, -7.88, 18.82], [-1.71, -8.87, 20.23], [-1.71, -6.9, 21.63], [-6.83, -7.87, 24.48], [-1.65, -8.83, 25.9], [-1.74, -6.92, 27.34], [-1.71, -4.93, 7.37], [-3.42, -5.92, 8.78], [-3.41, -3.94, 10.19], [-1.71, -4.93, 13.1], [-3.41, -5.91, 14.5], [-3.41, -3.94, 15.91], [-1.71, -4.93, 18.82], [-3.41, -5.91, 20.23], [-3.41, -3.94, 21.63], [-1.7, -4.91, 24.49], [-3.39, -5.93, 25.85], [-3.44, -3.99, 27.33], [-3.41, -1.98, 7.37], [-5.12, -2.97, 8.78], [-5.12, -0.99, 10.19], [-3.41, -1.97, 13.1], [-5.12, -2.96, 14.5], [-5.12, -0.98, 15.91], [-3.41, -1.97, 18.82], [-5.12, -2.96, 20.23], [-5.12, -0.98, 21.63], [-3.48, -1.97, 24.56], [-5.03, -3.03, 26.04], [-4.95, -0.91, 27.46], [-6.83, -1.98, 7.37], [-1.71, -2.97, 8.78], [-1.71, -0.99, 10.19], [-6.82, -1.97, 13.1], [-1.71, -2.96, 14.5], [-1.71, -0.98, 15.91], [-6.82, -1.97, 18.82], [-1.71, -2.96, 20.23], [-1.71, -0.98, 21.63], [-6.78, -1.96, 24.62], [-1.77, -2.9, 25.88], [-1.67, -0.95, 27.33], [-3.41, -13.8, 7.37], [-3.42, -0.01, 8.78], [-5.12, -12.81, 10.19], [-3.41, -13.79, 13.1], [-3.41, 0.0, 14.5], [-5.12, -12.81, 15.91], [-3.41, -13.79, 18.82], [-3.41, 0.0, 20.23], [-5.12, -12.81, 21.63], [-3.29, -13.78, 24.53], [-5.03, -14.65, 25.89], [-5.1, -12.73, 27.27], [-6.83, -13.8, 7.37], [-0.0, -0.01, 8.78], [-1.71, -12.81, 10.19], [-6.82, -13.79, 13.1], [0.0, 0.0, 14.5], [-1.71, -12.81, 15.91], [-6.82, -13.79, 18.82], [0.0, 0.0, 20.23], [-1.71, -12.81, 21.63], [-6.84, -13.79, 24.56], [-6.81, -0.1, 26.0], [-1.71, -12.53, 27.44], [-5.07, -1.4, 46.39], [-4.41, -2.8, 45.95], [-5.07, -4.26, 45.86], [-2.92, -2.72, 45.19], [-2.05, -4.19, 44.97], [-6.11, -4.87, 44.72], [-5.17, -14.77, 44.41], [-5.62, -1.51, 43.77], [-3.92, -6.11, 43.31], [-5.26, -5.06, 43.25], [-6.6, -3.1, 41.77], [-5.85, -4.64, 41.7], [-2.89, -2.23, 41.2], [-4.53, -4.43, 40.6], [-3.68, -5.89, 40.29], [-3.9, -2.88, 40.09], [-5.11, -1.72, 39.75], [-0.48, -3.25, 39.21], [-1.75, -4.11, 38.68], [-3.1, -3.07, 38.6], [-4.44, -1.07, 37.12], [-3.71, -2.61, 37.06], [-4.6, -3.88, 36.55], [-2.41, -2.39, 35.95], [-1.55, -3.85, 35.64], [-5.62, -4.53, 35.44], [-6.83, -3.37, 35.1], [-5.18, -1.2, 34.56], [-3.44, -5.79, 34.01], [-4.76, -4.74, 33.99], [-6.09, -2.75, 32.54], [-5.43, -4.33, 32.46], [-2.51, -1.94, 32.03], [-4.13, -4.16, 31.31], [-3.22, -5.58, 30.98], [-3.41, -2.61, 30.81], [-4.63, -1.43, 30.53], [-6.73, -2.97, 30.05], [-1.22, -3.74, 29.54], [-2.52, -2.75, 29.42], [-2.08, -5.09, 46.39], [-1.43, -6.49, 45.95], [-2.08, -7.96, 45.86], [-6.76, -6.41, 45.19], [-5.89, -7.89, 44.97], [-3.12, -8.56, 44.72], [-0.48, -3.69, 44.41], [-2.64, -5.2, 43.77], [-7.75, -9.8, 43.31], [-2.28, -8.76, 43.25], [-3.61, -6.79, 41.77], [-2.87, -8.33, 41.7], [-6.73, -5.93, 41.2], [-1.54, -8.13, 40.6], [-7.52, -9.58, 40.29], [-0.92, -6.57, 40.09], [-2.13, -5.42, 39.75], [-4.31, -6.94, 39.21], [-5.59, -7.8, 38.68], [-6.93, -6.77, 38.6], [-1.46, -4.76, 37.12], [-7.54, -6.31, 37.06], [-1.62, -7.58, 36.55], [-6.24, -6.08, 35.95], [-5.39, -7.54, 35.64], [-2.63, -8.22, 35.44], [-3.84, -7.07, 35.1], [-2.19, -4.9, 34.56], [-7.28, -9.47, 33.99], [-1.86, -8.5, 33.92], [-3.14, -6.5, 32.47], [-2.42, -8.06, 32.33], [-6.48, -5.54, 32.2], [-1.06, -7.83, 31.29], [-7.03, -9.27, 30.91], [-7.26, -6.22, 30.91], [-1.67, -5.12, 30.47], [-3.67, -6.79, 29.94], [-5.14, -7.31, 29.49], [-6.29, -6.2, 29.61], [-5.92, -8.79, 46.39], [-5.27, -10.19, 45.95], [-5.92, -11.65, 45.86], [-3.77, -10.11, 45.19], [-2.9, -11.58, 44.97], [-6.96, -12.26, 44.72], [-4.32, -7.39, 44.41], [-6.48, -8.89, 43.77], [-4.77, -13.49, 43.31], [-6.12, -12.45, 43.25], [-7.45, -10.48, 41.77], [-6.7, -12.03, 41.7], [-3.74, -9.62, 41.2], [-5.38, -11.82, 40.6], [-4.53, -13.28, 40.29], [-4.76, -10.27, 40.09], [-5.97, -9.11, 39.75], [-1.33, -10.63, 39.21], [-2.6, -11.5, 38.68], [-3.95, -10.46, 38.6], [-5.29, -8.45, 37.12], [-4.56, -10.0, 37.06], [-5.46, -11.27, 36.55], [-3.26, -9.78, 35.95], [-2.41, -11.23, 35.64], [-6.47, -11.92, 35.44], [-7.68, -10.76, 35.1], [-6.03, -8.59, 34.56], [-4.3, -13.16, 34.02], [-5.61, -12.08, 33.97], [-6.89, -10.1, 32.44], [-6.24, -11.68, 32.41], [-3.3, -9.31, 31.66], [-4.99, -11.55, 31.18], [-4.12, -13.04, 30.94], [-4.28, -10.04, 30.56], [-5.49, -8.89, 30.16], [-7.71, -10.44, 29.95], [-2.01, -11.45, 29.37], [-3.39, -10.43, 29.06], [-2.93, -12.48, 46.39], [-2.28, -13.88, 45.95], [-1.23, -0.57, 45.86], [-7.61, -13.8, 45.19], [-5.03, -0.5, 44.97], [-2.27, -1.18, 44.72], [-1.33, -11.08, 44.41], [-3.49, -12.59, 43.77], [-6.9, -2.41, 43.31], [-1.42, -1.37, 43.25], [-4.47, -14.18, 41.77], [-2.01, -0.94, 41.7], [-7.58, -13.31, 41.2], [-0.69, -0.74, 40.6], [-6.66, -2.2, 40.29], [-1.77, -13.96, 40.09], [-2.98, -12.81, 39.75], [-5.17, -14.33, 39.21], [-4.73, -0.42, 38.68], [-7.79, -14.15, 38.6], [-2.31, -12.15, 37.12], [-8.4, -13.7, 37.06], [-0.76, -0.19, 36.55], [-7.1, -13.47, 35.95], [-4.54, -0.15, 35.64], [-1.78, -0.84, 35.44], [-4.7, -14.45, 35.1], [-3.04, -12.28, 34.56], [-6.44, -2.08, 34.04], [-0.96, -1.04, 33.98], [-4.06, -13.87, 32.47], [-1.6, -0.65, 32.43], [-7.3, -12.9, 32.18], [-0.25, -0.43, 31.39], [-6.17, -1.85, 31.09], [-8.11, -13.65, 30.95], [-2.56, -12.55, 30.52], [-4.58, -14.22, 29.88], [-4.36, -0.06, 29.57], [-7.17, -13.65, 29.61]], "relaxed_positions_A": [[-5.12, -10.84, 7.37], [-6.83, -11.83, 8.78], [-6.83, -9.85, 10.19], [-5.12, -10.84, 13.1], [-6.82, -11.82, 14.5], [-6.82, -9.85, 15.91], [-5.12, -10.84, 18.82], [-6.82, -11.82, 20.23], [-6.82, -9.85, 21.63], [-5.09, -10.81, 24.44], [-6.78, -11.75, 25.85], [-6.79, -9.8, 27.26], [-1.71, -10.84, 7.37], [-3.42, -11.83, 8.78], [-3.41, -9.85, 10.19], [-1.71, -10.84, 13.1], [-3.41, -11.82, 14.5], [-3.41, -9.85, 15.91], [-1.71, -10.84, 18.82], [-3.41, -11.82, 20.23], [-3.41, -9.85, 21.63], [-1.71, -10.78, 24.5], [-3.41, -11.78, 25.84], [-3.46, -9.89, 27.44], [-3.41, -7.89, 7.37], [-5.12, -8.88, 8.78], [-5.12, -6.9, 10.19], [-3.41, -7.88, 13.1], [-5.12, -8.87, 14.5], [-5.12, -6.9, 15.91], [-3.41, -7.88, 18.82], [-5.12, -8.87, 20.23], [-5.12, -6.9, 21.63], [-3.4, -7.87, 24.53], [-5.18, -8.88, 25.82], [-5.06, -7.0, 27.28], [-5.12, -4.93, 7.37], [-6.83, -5.92, 8.78], [-6.83, -3.94, 10.19], [-5.12, -4.93, 13.1], [-6.82, -5.91, 14.5], [-6.82, -3.94, 15.91], [-5.12, -4.93, 18.82], [-6.82, -5.91, 20.23], [-6.82, -3.94, 21.63], [-5.18, -4.91, 24.62], [-6.93, -5.92, 25.93], [-7.0, -4.02, 27.46], [-6.83, -7.89, 7.37], [-1.71, -8.88, 8.78], [-1.71, -6.9, 10.19], [-6.82, -7.88, 13.1], [-1.71, -8.87, 14.5], [-1.71, -6.9, 15.91], [-6.82, -7.88, 18.82], [-1.71, -8.87, 20.23], [-1.71, -6.9, 21.63], [-6.84, -7.85, 24.48], [-1.66, -8.8, 25.93], [-1.72, -6.91, 27.36], [-1.71, -4.93, 7.37], [-3.42, -5.92, 8.78], [-3.41, -3.94, 10.19], [-1.71, -4.93, 13.1], [-3.41, -5.91, 14.5], [-3.41, -3.94, 15.91], [-1.71, -4.93, 18.82], [-3.41, -5.91, 20.23], [-3.41, -3.94, 21.63], [-1.7, -4.91, 24.51], [-3.39, -5.89, 25.91], [-3.42, -3.92, 27.36], [-3.41, -1.98, 7.37], [-5.12, -2.97, 8.78], [-5.12, -0.99, 10.19], [-3.41, -1.97, 13.1], [-5.12, -2.96, 14.5], [-5.12, -0.98, 15.91], [-3.41, -1.97, 18.82], [-5.12, -2.96, 20.23], [-5.12, -0.98, 21.63], [-3.47, -1.95, 24.56], [-5.02, -2.99, 26.04], [-5.0, -0.9, 27.44], [-6.83, -1.98, 7.37], [-1.71, -2.97, 8.78], [-1.71, -0.99, 10.19], [-6.82, -1.97, 13.1], [-1.71, -2.96, 14.5], [-1.71, -0.98, 15.91], [-6.82, -1.97, 18.82], [-1.71, -2.96, 20.23], [-1.71, -0.98, 21.63], [-6.79, -1.96, 24.62], [-1.77, -2.91, 25.9], [-1.67, -0.94, 27.33], [-3.41, -13.8, 7.37], [-3.42, -0.01, 8.78], [-5.12, -12.81, 10.19], [-3.41, -13.79, 13.1], [-3.41, 0.0, 14.5], [-5.12, -12.81, 15.91], [-3.41, -13.79, 18.82], [-3.41, 0.0, 20.23], [-5.12, -12.81, 21.63], [-3.31, -13.77, 24.54], [-5.04, -14.66, 25.92], [-5.1, -12.71, 27.28], [-6.83, -13.8, 7.37], [-0.0, -0.01, 8.78], [-1.71, -12.81, 10.19], [-6.82, -13.79, 13.1], [0.0, 0.0, 14.5], [-1.71, -12.81, 15.91], [-6.82, -13.79, 18.82], [0.0, 0.0, 20.23], [-1.71, -12.81, 21.63], [-6.83, -13.77, 24.57], [-6.8, -0.08, 25.97], [-1.69, -12.54, 27.44], [-5.07, -1.41, 46.41], [-4.42, -2.81, 45.96], [-5.07, -4.28, 45.88], [-2.92, -2.73, 45.2], [-2.05, -4.21, 44.99], [-6.11, -4.89, 44.74], [-5.17, -14.79, 44.43], [-5.63, -1.52, 43.79], [-3.92, -6.12, 43.33], [-5.27, -5.08, 43.27], [-6.6, -3.11, 41.78], [-5.85, -4.65, 41.71], [-2.89, -2.25, 41.21], [-4.53, -4.45, 40.61], [-3.68, -5.91, 40.3], [-3.91, -2.9, 40.11], [-5.12, -1.74, 39.77], [-0.48, -3.26, 39.23], [-1.75, -4.13, 38.69], [-3.1, -3.09, 38.62], [-4.44, -1.08, 37.13], [-3.71, -2.63, 37.07], [-4.61, -3.9, 36.56], [-2.41, -2.4, 35.96], [-1.56, -3.86, 35.65], [-5.62, -4.54, 35.46], [-6.83, -3.39, 35.12], [-5.18, -1.22, 34.58], [-3.44, -5.8, 34.04], [-4.77, -4.75, 33.99], [-6.09, -2.76, 32.55], [-5.43, -4.34, 32.47], [-2.47, -1.96, 31.95], [-4.14, -4.19, 31.3], [-3.22, -5.61, 31.0], [-3.42, -2.65, 30.79], [-4.64, -1.46, 30.51], [-6.77, -2.95, 30.05], [-1.21, -3.79, 29.55], [-2.56, -2.84, 29.35], [-2.08, -5.11, 46.41], [-1.43, -6.51, 45.96], [-2.08, -7.97, 45.88], [-6.76, -6.43, 45.2], [-5.89, -7.9, 44.99], [-3.13, -8.58, 44.74], [-0.48, -3.71, 44.43], [-2.64, -5.21, 43.79], [-7.76, -9.81, 43.33], [-2.28, -8.77, 43.27], [-3.62, -6.81, 41.78], [-2.87, -8.35, 41.71], [-6.73, -5.94, 41.21], [-1.55, -8.14, 40.61], [-7.52, -9.6, 40.3], [-0.92, -6.59, 40.11], [-2.13, -5.43, 39.77], [-4.32, -6.95, 39.23], [-5.59, -7.82, 38.69], [-6.94, -6.78, 38.62], [-1.46, -4.77, 37.13], [-7.55, -6.32, 37.07], [-1.62, -7.59, 36.56], [-6.25, -6.1, 35.96], [-5.39, -7.55, 35.65], [-2.63, -8.24, 35.46], [-3.84, -7.08, 35.12], [-2.19, -4.91, 34.58], [-7.28, -9.49, 34.02], [-1.86, -8.52, 33.93], [-3.14, -6.51, 32.48], [-2.42, -8.08, 32.36], [-6.48, -5.56, 32.2], [-1.07, -7.85, 31.29], [-7.04, -9.29, 30.93], [-7.26, -6.25, 30.93], [-1.67, -5.13, 30.48], [-3.67, -6.79, 29.94], [-5.15, -7.32, 29.53], [-6.31, -6.23, 29.6], [-5.92, -8.8, 46.41], [-5.27, -10.2, 45.96], [-5.92, -11.67, 45.88], [-3.77, -10.12, 45.2], [-2.9, -11.6, 44.99], [-6.97, -12.27, 44.74], [-4.32, -7.4, 44.43], [-6.48, -8.91, 43.79], [-4.77, -13.51, 43.33], [-6.12, -12.46, 43.27], [-7.45, -10.5, 41.78], [-6.71, -12.04, 41.71], [-3.75, -9.63, 41.21], [-5.39, -11.83, 40.61], [-4.53, -13.29, 40.3], [-4.76, -10.28, 40.11], [-5.97, -9.13, 39.77], [-1.33, -10.65, 39.23], [-2.6, -11.51, 38.69], [-3.95, -10.48, 38.62], [-5.3, -8.47, 37.13], [-4.56, -10.02, 37.07], [-5.46, -11.28, 36.56], [-3.26, -9.79, 35.96], [-2.41, -11.25, 35.65], [-6.47, -11.93, 35.46], [-7.68, -10.78, 35.12], [-6.03, -8.6, 34.58], [-4.31, -13.18, 34.04], [-5.61, -12.1, 33.98], [-6.89, -10.11, 32.45], [-6.24, -11.7, 32.43], [-3.29, -9.33, 31.68], [-4.98, -11.56, 31.19], [-4.12, -13.05, 30.97], [-4.29, -10.05, 30.59], [-5.5, -8.9, 30.18], [-7.68, -10.46, 29.94], [-2.0, -11.46, 29.4], [-3.38, -10.43, 29.07], [-2.94, -12.49, 46.41], [-2.28, -13.89, 45.96], [-1.23, -0.58, 45.88], [-7.61, -13.82, 45.2], [-5.04, -0.51, 44.99], [-2.27, -1.19, 44.74], [-1.34, -11.1, 44.43], [-3.49, -12.6, 43.79], [-6.9, -2.43, 43.33], [-1.43, -1.38, 43.27], [-4.47, -14.19, 41.78], [-2.02, -0.96, 41.71], [-7.58, -13.33, 41.21], [-0.69, -0.75, 40.61], [-6.67, -2.21, 40.3], [-1.77, -13.98, 40.11], [-2.98, -12.82, 39.77], [-5.17, -14.34, 39.23], [-4.74, -0.43, 38.69], [-7.79, -14.17, 38.62], [-2.31, -12.16, 37.13], [-8.4, -13.71, 37.07], [-0.77, -0.2, 36.56], [-7.1, -13.48, 35.96], [-4.54, -0.17, 35.65], [-1.78, -0.85, 35.46], [-4.7, -14.47, 35.12], [-3.05, -12.3, 34.58], [-6.44, -2.09, 34.07], [-0.97, -1.07, 33.98], [-4.06, -13.89, 32.48], [-1.6, -0.67, 32.44], [-7.29, -12.91, 32.17], [-0.24, -0.43, 31.39], [-6.18, -1.86, 31.1], [-8.11, -13.65, 30.96], [-2.56, -12.56, 30.53], [-4.57, -14.22, 29.88], [-4.35, -0.05, 29.61], [-7.17, -13.66, 29.6]], "largest_force_eV_per_A": 0.053}, "notes_on_the_results": {"warnings": ["The joined cell has next to no gap in r²SCAN, so the offsets depend on how the states there are filled."]}, "run_times": ["structure search with the learned potential PET-MAD and D3 (280 atoms): 831 s on 16 vCPUs (AMD EPYC).", "r²SCAN+rVV10 potentials and edges of a bulk crystal in our DFT code, 2 runs (3 to 10 atoms): 9 to 12 s each on 16 vCPUs (AMD EPYC, Intel Xeon).", "HSE06 band edges of a bulk crystal in our DFT code, 2 runs (3 to 10 atoms): 7 to 12 s each on 16 vCPUs (AMD EPYC, Intel Xeon).", "r²SCAN+rVV10 relaxation of a slab in our DFT code, 3 runs (120 to 280 atoms): 48 to 2,461 s each on 16 vCPUs (AMD EPYC, Intel Xeon).", "r²SCAN+rVV10 single point of a slab in our DFT code, 3 runs (120 to 280 atoms): 30 to 310 s each on 16 vCPUs (AMD EPYC)."]}